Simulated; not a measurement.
{"formula": "Hf2NiGeSi", "space_group": "C2/m", "property": "plasma frequency and Fermi velocity", "method": {"name": "r²SCAN", "program": "The DFT code and BoltzTraP2 26.3.1", "known_error": "In our tests on 28 metals, its plasma frequencies missed the measured ones by 13% in the median and were mostly too high, most of all in the magnets Fe and FeSn, at 1.7 and 2.6 times the measured."}, "notes": ["BoltzTraP2 interpolated the bands from 946 irreducible k-points. The sums over the Fermi surface are at 300 K, without spin–orbit coupling. The plasma frequency is Drude's, unscreened. All electrons are taken to have one mean free path λ, which isn't calculated. Correlations that make electrons heavier are left out."], "structure": {"cell": {"a": 9.725, "b": 3.88, "c": 9.518, "beta": 117.92}, "sites": [["Hf", "4i", 0.001, 0, 0.1708], ["Hf", "4i", 0.1882, 0, 0.6069], ["Ni", "4i", 0.2776, 0, 0.1453], ["Ge", "4i", 0.475, 0, 0.6209], ["Si", "4i", 0.3538, 0, 0.9367]], "relaxed_in": "r²SCAN", "starting_structure": "a guess, made by putting other elements into another crystal's structure, and relaxing or resizing it with learned potentials"}, "values": {"plasma_frequency_eV": 2.88, "rms_fermi_velocity_1e5_m_per_s": 2.93, "resistivity_times_mean_free_path_1e-16_ohm_m2": 21.2, "lowest_plasma_frequency_eV": 2.73, "highest_plasma_frequency_eV": 3.11, "resistivity_times_mean_free_path_along_best_axis_1e-16_ohm_m2": 19.4, "resistivity_times_mean_free_path_along_worst_axis_1e-16_ohm_m2": 23.5}, "ground_state": {"method": "r²SCAN", "program": "dft", "energy_above_hull_meV_per_atom": 0, "magnetic_order": "none"}, "notes_on_the_results": {"notes": ["The plasma frequency is 3.11 eV at 4° from [10−1], 2.79 along b and 2.73 at 5° from [101], with a root mean square of 2.88. On their own k-mesh, these sums have 0.59 states per eV and atom at the Fermi level.", "The resistivity times λ is 19.4 × 10⁻¹⁶ Ω m² at 13° from c, 21.2 along b and 23.5 at 13° from the normal to the bc plane, with a harmonic mean of 21.2."]}, "run_times": {"this_property": ["r²SCAN single point with band energies, 5 runs (10 atoms, 300 k-points): from 13 s (bands at 134 k-points) to 34 s (bands at 946 k-points) on 16 vCPUs (AMD EPYC), summing to 2.0 min.", "BoltzTraP2, band interpolation and Boltzmann transport, 3 runs (10 atoms, 6 bands): from 3 s (134 irreducible k-points) to 6 s (946 irreducible k-points) on 4 vCPUs (AMD EPYC), summing to 13 s.", "Together these used 33 vCPU-minutes."]}}